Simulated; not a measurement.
{"material": "F-43m InSb(111)A on Fm-3m HfO₂(111)", "family": "junctions of semiconductors and insulators", "design": {"substrate": "HfO2 Fm-3m", "film": "InSb", "fit": 1}, "method": "One abrupt interface between two stoichiometric slabs in vacuum, at 0 K, with the film strained to the substrate. Indices are on the axes of each space group's standard setting. Each crystal was relaxed beforehand in r²SCAN+rVV10 in VASP. The learned potential PET-MAD ranked its faces and endings, and with D3 chose the arrangement, and but for magnetic metals and some other magnets set the film's thinning and inner displacements and each slab's far face, which DFT holds as they are. r²SCAN+rVV10 in our DFT code (PAW, 480 eV, dipole correction) relaxed up to 6 Å on each side of the interface, and the same atoms of each slab alone, for up to three pairs of endings. The values are those of the pair with the highest work of separation less the cost of its two cuts, which is the potential's less what the bare slabs gain in DFT. Band edges are those of the unstrained bulk crystals in HSE06, plus any spin–orbit shift, lined up by the atoms' potentials in each slab's middle, and followed to the interface along any field there. The spin–orbit shifts of InSb are HSE06's own, on that build. They're how far the whole zone's edges move, against the mean potential, when the coupling is turned on. The spin–orbit shifts of HfO₂ are from r²SCAN in VASP. A bare slab's levels follow its field only until a band edge reaches the Fermi level, but the dipole follows it all the way, as the joined cell's levels do.", "check_against_measurements": {"summary": "The valence offsets were compared with published measurements on 103 pairs, whatever face was measured, and the conduction offsets on 40, many of them derived from measured gaps. They were 0.91 and 0.93 eV off (root mean square). Half of the valence offsets were within 0.38 eV, but 19 missed by over 1 eV, and the worst by 3.9 eV. Sorted afterwards, those with a face that is said to be made neutral by a partly filled plane, or with a warning of a field, did no better than predicting no change, and those with a gap of over 6 eV were about 1.2 eV off. The work and the dipole are unchecked. About a fifth of the library was added after this comparison: most of its magnets, ordered alloys and semimetals, every crystal of over 24 atoms, and those with Pr, Nd or a noble gas.", "properties": {"valence offset": {"bar": "missed, with a mean error in a change of 0.92 eV, against a bar of 0.35 and 1.76 for predicting no change", "least_change_taken_as_resolved": "0.95 eV"}, "conduction offset": {"bar": "missed, with a mean error in a change of 0.70 eV, against a bar of 0.35 and 1.42 for predicting no change", "least_change_taken_as_resolved": "0.95 eV"}}}, "known_limit": "Our DFT code often warns that a k-mesh, which is shifted off Γ, lacks the crystal's symmetry. For 107 bulk crystals with that warning, the HSE06 gaps were within 0.1 eV of VASP's. Its effect on the slabs is untested.", "warnings": ["Nothing tests how far the two crystals would react in time, or whether this interface could be grown. Other faces, endings or oxygen contents can give very different values."], "caution": "Some of these results are doubtful; see the notes after them.", "substrate": {"formula": "HfO2", "space_group": "Fm-3m", "lattice_lengths_A": [5.038, 5.038, 5.038], "face": "(111)", "cells_in_the_ending": 1, "outer_planes_before_relaxing": "O, Hf at 0.7 Å, O at 1.5 Å, O at 2.9 Å", "on_the_relaxed_bare_face": "each element's outermost atom lies at a depth of 0.0 Å for O and 0.8 Å for Hf", "hse06_gap_eV": 5.43, "r2scan_rvv10_gap_without_spin_orbit_coupling_eV": 4.29, "spin_orbit_coupling_included": true, "bare_ionisation_energy_eV": 7.87, "bare_electron_affinity_eV": 2.43}, "film": {"formula": "InSb", "space_group": "F-43m", "lattice_lengths_A": [6.528, 6.528, 6.528], "face": "(111)A", "cells_in_the_ending": 4, "outer_planes_before_relaxing": "In₃, Sb₄ at 0.9 Å", "on_the_relaxed_bare_face": "each element's outermost atom lies at a depth of 0.0 Å for In and 0.0 Å for Sb", "note": "The lattice lengths are the unstrained crystal's, and the bare levels the strained film's.", "hse06_gap_eV": 0.06, "r2scan_rvv10_gap_without_spin_orbit_coupling_eV": 0.09, "spin_orbit_coupling_included": true, "bare_ionisation_energy_eV": null, "bare_electron_affinity_eV": null}, "fit": "4 cells of InSb(111)A on 7 of HfO₂(111), with [1-10] along [2-31], in 76.9 Å² and 195 atoms; the film is strained by +2.1% and +2.1% in the plane and −1.2% along its normal", "values": {"valence_offset_eV": 4.21, "conduction_offset_eV": -1.16, "work_of_separation_J_per_m2": 0.42, "shortest_distance_across_A": 2.39, "interface_dipole_eV": 0.7, "alignment": "straddling (type I), with the lower conduction edge in InSb and the higher valence edge in InSb"}, "standard_errors": {}, "definitions": {"valence_offset_eV": "The film's valence edge less the substrate's.", "conduction_offset_eV": "The film's conduction edge less the substrate's.", "work_of_separation_J_per_m2": "The energy to part the interface into two relaxed slabs, with the film still strained.", "shortest_distance_across_A": "The shortest distance between an atom of the substrate and one of the film.", "interface_dipole_eV": "How far joining raises the film's levels against the substrate's, from where a common vacuum level puts them."}, "search": ["the learned potential PET-MAD, with D3's dispersion, relaxed 32 placings of 2 pairs of endings, and has a work of separation of 0.61 J/m² for this one", "HfO₂ ends, before relaxing and in one cell of its face, in O, Hf at 0.7 Å, O at 1.5 Å, O at 2.9 Å", "InSb(111)A is made neutral by a partly filled outer plane, and ends, before relaxing and in 4 cells of its face, in In₃, Sb₄ at 0.9 Å"], "other_endings": ["in the same DFT with InSb ending in Sb, In₄ at 2.8 Å, which ranks 0.22 J/m² behind: valence offset +3.46 eV, conduction offset −1.91 eV, dipole +0.28 eV and work of separation 0.32 J/m², with Sb–O nearest across (its joined cell's furthest atom, of Sb, moved 2.73 Å; less sure, for a rearranged joined cell and a rearranged bare slab)"], "bonding": "shortest distance across 2.39 Å (In–O, the film's atom first); contacts within 1.17 times their covalent radii and 0.7 Å of both atoms' shortest: In–O 2.6 per nm² at 2.39–2.41 Å", "structure": {"cell_A": [[-1.781, 9.255, 0.0], [-7.125, -6.17, 0.0], [0.0, 0.0, 57.6]], "symbols": "O Hf O O Hf O O Hf O O Hf O O Hf O O Hf O O Hf O O Hf O O Hf O O Hf O O Hf O O Hf O O Hf O O Hf O O Hf O O Hf O O Hf O O Hf O O Hf O O Hf O O Hf O O Hf O O Hf O O Hf O O Hf O O Hf O O Hf O O Hf O O Hf O O Hf O O Hf O O Hf O O Hf O O Hf O O Hf O O Hf O O Hf O O Hf O O Hf O O Hf O O Hf O O Hf O O Hf O O Hf O O Hf O O Hf O O Hf O O Hf O O Hf O In Sb Sb Sb Sb In In In In Sb Sb Sb Sb In In In In Sb Sb Sb Sb In In In In Sb Sb Sb Sb In In In In Sb Sb Sb Sb In In In In Sb Sb Sb Sb In In In", "substrate_atoms": 147, "positions_from_the_learned_potential_A": [[-5.34, -1.03, 7.18], [-5.35, -3.09, 7.98], [-3.56, -2.06, 8.71], [-5.34, -3.09, 10.11], [-3.57, -2.06, 10.85], [-5.34, -1.03, 11.58], [-3.56, -2.06, 13.05], [-5.34, -1.03, 13.77], [-5.34, -3.09, 14.5], [-5.34, -1.03, 15.96], [-5.34, -3.09, 16.68], [-3.56, -2.06, 17.41], [-5.34, -3.09, 18.86], [-3.56, -2.06, 19.59], [-5.34, -1.03, 20.32], [-3.53, -2.05, 21.77], [-5.35, -1.03, 22.39], [-5.31, -2.95, 23.29], [-5.34, -1.03, 25.21], [-5.21, -3.17, 25.41], [-3.47, -2.56, 26.53], [-7.12, 2.06, 7.18], [-7.13, -0.01, 7.98], [-5.34, 1.03, 8.71], [-7.12, -0.0, 10.11], [-5.35, 1.03, 10.85], [-7.12, 2.06, 11.58], [-5.34, 1.03, 13.05], [-7.12, 2.06, 13.77], [-7.12, 0.0, 14.5], [-7.12, 2.06, 15.96], [-7.12, 0.0, 16.68], [-5.34, 1.03, 17.41], [-7.12, 0.0, 18.86], [-5.34, 1.03, 19.59], [-7.12, 2.06, 20.32], [-5.36, 1.05, 21.77], [-7.1, 2.05, 22.54], [-7.03, -0.1, 23.29], [-6.99, 1.91, 24.74], [-7.26, -0.07, 25.41], [-4.96, 1.36, 26.52], [-3.56, 2.06, 7.18], [-3.57, -0.01, 7.98], [-1.78, 1.03, 8.71], [-3.56, -0.0, 10.11], [-1.79, 1.03, 10.85], [-3.56, 2.06, 11.58], [-1.78, 1.03, 13.05], [-3.56, 2.06, 13.77], [-3.56, 0.0, 14.5], [-3.56, 2.06, 15.96], [-3.56, 0.0, 16.68], [-1.78, 1.03, 17.41], [-3.56, 0.0, 18.86], [-1.78, 1.03, 19.59], [-3.56, 2.06, 20.32], [-1.77, 1.0, 21.86], [-3.57, 2.06, 22.46], [-3.7, -0.03, 23.29], [-3.55, 2.03, 24.6], [-3.56, 0.16, 25.4], [-1.72, 1.08, 26.13], [-5.34, 5.14, 7.18], [-5.35, 3.08, 7.98], [-3.56, 4.11, 8.71], [-5.34, 3.08, 10.11], [-3.57, 4.11, 10.85], [-5.34, 5.14, 11.58], [-3.56, 4.11, 13.05], [-5.34, 5.14, 13.77], [-5.34, 3.09, 14.5], [-5.34, 5.14, 15.96], [-5.34, 3.09, 16.68], [-3.56, 4.11, 17.41], [-5.34, 3.09, 18.86], [-3.56, 4.11, 19.59], [-5.34, 5.14, 20.32], [-3.56, 4.11, 21.79], [-5.34, 5.15, 22.47], [-5.34, 3.09, 23.25], [-5.37, 5.15, 24.6], [-5.32, 3.1, 25.39], [-3.56, 4.11, 26.08], [-7.12, -4.11, 7.18], [-1.78, 9.25, 7.98], [-7.12, 4.11, 8.71], [-1.78, 9.25, 10.11], [-7.13, 4.11, 10.85], [-7.12, -4.12, 11.58], [-7.12, 4.11, 13.05], [-7.12, -4.11, 13.77], [-0.0, 0.0, 14.5], [-7.12, -4.11, 15.96], [-0.0, 0.0, 16.68], [-7.12, 4.11, 17.41], [-0.0, 0.0, 18.86], [-7.12, 4.11, 19.59], [-7.12, -4.11, 20.32], [-7.16, 4.12, 21.87], [-7.13, -4.08, 22.54], [-8.9, 3.09, 23.44], [-7.06, -3.93, 24.74], [-7.12, -6.17, 25.48], [-7.11, 4.04, 26.13], [-1.78, 5.14, 7.18], [-1.78, 3.08, 7.98], [-7.12, -2.06, 8.71], [-1.78, 3.08, 10.11], [-7.13, -2.06, 10.85], [-1.78, 5.14, 11.58], [-7.12, -2.06, 13.05], [-1.78, 5.14, 13.77], [-1.78, 3.09, 14.5], [-1.78, 5.14, 15.96], [-1.78, 3.09, 16.68], [-7.12, -2.06, 17.41], [-1.78, 3.09, 18.86], [-7.12, -2.06, 19.59], [-1.78, 5.14, 20.32], [-7.13, -2.08, 21.77], [-1.78, 5.13, 22.47], [-1.78, 3.09, 23.25], [-1.76, 5.17, 24.6], [-1.8, 3.1, 25.38], [-7.6, -1.89, 26.52], [-1.78, -1.03, 7.18], [-3.57, 6.16, 7.98], [-1.78, 7.2, 8.71], [-3.56, 6.17, 10.11], [-1.79, 7.2, 10.85], [-1.78, -1.03, 11.58], [-1.78, 7.2, 13.05], [-1.78, -1.03, 13.77], [-3.56, 6.17, 14.5], [-1.78, -1.03, 15.96], [-3.56, 6.17, 16.68], [-1.78, 7.2, 17.41], [-3.56, 6.17, 18.86], [-1.78, 7.2, 19.59], [-1.78, -1.03, 20.32], [-1.76, 7.23, 21.86], [-1.81, -1.05, 22.54], [-3.56, 6.16, 23.25], [-1.98, -1.07, 24.74], [-3.56, 6.15, 25.39], [-1.85, 7.23, 26.13], [-0.04, -0.01, 50.42], [-0.02, -0.02, 47.49], [-0.9, 4.61, 47.87], [-4.48, 1.51, 47.86], [-3.6, -3.09, 47.87], [-6.14, 3.61, 46.88], [-5.37, -1.04, 46.9], [-1.88, 2.13, 46.88], [-2.74, 6.55, 46.88], [-6.25, 3.59, 44.03], [-5.36, -1.03, 44.03], [-1.8, 2.05, 44.03], [-2.69, 6.68, 44.03], [-3.58, 4.11, 43.14], [-2.69, -0.52, 43.14], [-6.25, -3.6, 43.14], [-7.14, 1.02, 43.14], [-3.58, 4.11, 40.31], [-2.69, -0.52, 40.31], [-6.25, -3.6, 40.31], [-7.14, 1.02, 40.31], [-0.91, 4.62, 39.42], [-0.02, -0.0, 39.42], [-3.58, -3.09, 39.42], [-4.47, 1.54, 39.42], [-0.91, 4.62, 36.58], [-0.02, -0.0, 36.58], [-3.58, -3.09, 36.58], [-4.47, 1.54, 36.58], [-5.36, -1.03, 35.69], [-6.25, 3.59, 35.69], [-2.69, 6.68, 35.69], [-1.8, 2.05, 35.69], [-5.35, -1.03, 32.88], [-6.24, 3.55, 32.89], [-2.72, 6.7, 32.89], [-1.75, 2.08, 32.89], [-2.69, -0.46, 31.94], [-3.57, 4.11, 32.0], [-7.18, 0.99, 31.93], [-6.19, -3.62, 31.93], [-2.4, -0.32, 29.15], [-3.55, 4.11, 29.19], [-7.43, 1.17, 29.14], [-6.19, -3.94, 29.14], [-7.78, -1.65, 28.74], [-4.65, 1.41, 28.74], [-3.57, -2.85, 28.74]], "relaxed_positions_A": [[-5.34, -1.03, 7.18], [-5.35, -3.09, 7.98], [-3.56, -2.06, 8.71], [-5.34, -3.09, 10.11], [-3.57, -2.06, 10.85], [-5.34, -1.03, 11.58], [-3.56, -2.06, 13.05], [-5.34, -1.03, 13.77], [-5.34, -3.09, 14.5], [-5.34, -1.03, 15.96], [-5.34, -3.09, 16.68], [-3.56, -2.06, 17.41], [-5.34, -3.09, 18.86], [-3.56, -2.06, 19.59], [-5.34, -1.03, 20.32], [-3.54, -2.07, 21.78], [-5.33, -1.02, 22.52], [-5.34, -3.0, 23.26], [-5.3, -0.97, 24.84], [-5.32, -3.11, 25.43], [-3.58, -2.38, 26.4], [-7.12, 2.06, 7.18], [-7.13, -0.01, 7.98], [-5.34, 1.03, 8.71], [-7.12, -0.0, 10.11], [-5.35, 1.03, 10.85], [-7.12, 2.06, 11.58], [-5.34, 1.03, 13.05], [-7.12, 2.06, 13.77], [-7.12, 0.0, 14.5], [-7.12, 2.06, 15.96], [-7.12, 0.0, 16.68], [-5.34, 1.03, 17.41], [-7.12, 0.0, 18.86], [-5.34, 1.03, 19.59], [-7.12, 2.06, 20.32], [-5.36, 1.05, 21.77], [-7.12, 2.04, 22.55], [-7.1, -0.06, 23.24], [-7.0, 1.93, 24.69], [-7.23, -0.05, 25.4], [-5.08, 1.24, 26.4], [-3.56, 2.06, 7.18], [-3.57, -0.01, 7.98], [-1.78, 1.03, 8.71], [-3.56, -0.0, 10.11], [-1.79, 1.03, 10.85], [-3.56, 2.06, 11.58], [-1.78, 1.03, 13.05], [-3.56, 2.06, 13.77], [-3.56, 0.0, 14.5], [-3.56, 2.06, 15.96], [-3.56, 0.0, 16.68], [-1.78, 1.03, 17.41], [-3.56, 0.0, 18.86], [-1.78, 1.03, 19.59], [-3.56, 2.06, 20.32], [-1.75, 1.02, 21.81], [-3.57, 2.06, 22.48], [-3.6, 0.0, 23.21], [-3.55, 2.01, 24.6], [-3.55, 0.15, 25.42], [-1.72, 1.09, 26.1], [-5.34, 5.14, 7.18], [-5.35, 3.08, 7.98], [-3.56, 4.11, 8.71], [-5.34, 3.08, 10.11], [-3.57, 4.11, 10.85], [-5.34, 5.14, 11.58], [-3.56, 4.11, 13.05], [-5.34, 5.14, 13.77], [-5.34, 3.09, 14.5], [-5.34, 5.14, 15.96], [-5.34, 3.09, 16.68], [-3.56, 4.11, 17.41], [-5.34, 3.09, 18.86], [-3.56, 4.11, 19.59], [-5.34, 5.14, 20.32], [-3.57, 4.12, 21.77], [-5.34, 5.15, 22.51], [-5.33, 3.1, 23.24], [-5.4, 5.17, 24.61], [-5.34, 3.1, 25.38], [-3.56, 4.11, 26.0], [-7.12, -4.11, 7.18], [-1.78, 9.25, 7.98], [-7.12, 4.11, 8.71], [-1.78, 9.25, 10.11], [-7.13, 4.11, 10.85], [-7.12, -4.12, 11.58], [-7.12, 4.11, 13.05], [-7.12, -4.11, 13.77], [0.0, 0.0, 14.5], [-7.12, -4.11, 15.96], [0.0, 0.0, 16.68], [-7.12, 4.11, 17.41], [0.0, 0.0, 18.86], [-7.12, 4.11, 19.59], [-7.12, -4.11, 20.32], [-7.15, 4.11, 21.83], [-7.12, -4.09, 22.53], [-8.91, 3.03, 23.37], [-7.09, -4.05, 24.64], [-7.13, -6.17, 25.45], [-7.12, 4.04, 26.08], [-1.78, 5.14, 7.18], [-1.78, 3.08, 7.98], [-7.12, -2.06, 8.71], [-1.78, 3.08, 10.11], [-7.13, -2.06, 10.85], [-1.78, 5.14, 11.58], [-7.12, -2.06, 13.05], [-1.78, 5.14, 13.77], [-1.78, 3.09, 14.5], [-1.78, 5.14, 15.96], [-1.78, 3.09, 16.68], [-7.12, -2.06, 17.41], [-1.78, 3.09, 18.86], [-7.12, -2.06, 19.59], [-1.78, 5.14, 20.32], [-7.14, -2.08, 21.76], [-1.78, 5.14, 22.49], [-1.8, 3.1, 23.24], [-1.74, 5.16, 24.64], [-1.76, 3.09, 25.36], [-7.22, -2.03, 26.25], [-1.78, -1.03, 7.18], [-3.57, 6.16, 7.98], [-1.78, 7.2, 8.71], [-3.56, 6.17, 10.11], [-1.79, 7.2, 10.85], [-1.78, -1.03, 11.58], [-1.78, 7.2, 13.05], [-1.78, -1.03, 13.77], [-3.56, 6.17, 14.5], [-1.78, -1.03, 15.96], [-3.56, 6.17, 16.68], [-1.78, 7.2, 17.41], [-3.56, 6.17, 18.86], [-1.78, 7.2, 19.59], [-1.78, -1.03, 20.32], [-1.77, 7.21, 21.8], [-1.8, -1.03, 22.55], [-3.55, 6.15, 23.26], [-1.96, -1.06, 24.7], [-3.61, 6.16, 25.4], [-1.85, 7.22, 26.07], [-0.02, 0.01, 50.36], [-0.0, 0.0, 47.43], [-0.88, 4.63, 47.81], [-4.46, 1.53, 47.8], [-3.58, -3.07, 47.8], [-6.12, 3.62, 46.82], [-5.35, -1.03, 46.84], [-1.87, 2.15, 46.82], [-2.72, 6.57, 46.82], [-6.23, 3.61, 43.97], [-5.34, -1.01, 43.97], [-1.78, 2.07, 43.97], [-2.67, 6.7, 43.97], [-3.56, 4.13, 43.08], [-2.67, -0.5, 43.08], [-6.23, -3.59, 43.08], [-7.12, 1.04, 43.08], [-3.56, 4.13, 40.25], [-2.67, -0.5, 40.25], [-6.23, -3.59, 40.25], [-7.12, 1.04, 40.25], [-0.89, 4.64, 39.35], [0.0, 0.01, 39.35], [-3.56, -3.07, 39.35], [-4.45, 1.56, 39.35], [-0.89, 4.64, 36.52], [0.0, 0.01, 36.52], [-3.56, -3.07, 36.52], [-4.45, 1.56, 36.52], [-5.34, -1.01, 35.63], [-6.23, 3.61, 35.63], [-2.67, 6.7, 35.63], [-1.78, 2.07, 35.63], [-5.35, -1.03, 32.79], [-6.22, 3.55, 32.8], [-2.72, 6.71, 32.81], [-1.75, 2.08, 32.81], [-2.69, -0.46, 31.87], [-3.55, 4.12, 31.92], [-7.17, 0.99, 31.88], [-6.19, -3.63, 31.89], [-2.39, -0.33, 29.02], [-3.55, 4.12, 29.07], [-7.42, 1.17, 29.03], [-6.24, -4.01, 29.05], [-7.74, -1.65, 28.83], [-4.64, 1.37, 28.75], [-3.65, -2.84, 28.76]], "largest_force_eV_per_A": 0.078}, "notes_on_the_results": {"warnings": ["The slab of InSb carries a field, by which its levels are put 0.31 eV lower at the interface than in its middle. The values are less sure for that.", "Alone, the slab of InSb has states deep in its gap, as a face that isn't fully reconstructed does. Its bare levels, the dipole and the work may therefore be far from a real surface's, and so may the line-up where the crystals hardly bond.", "Spin–orbit coupling may close or invert InSb's gap, so its edges may be out by a few tenths of an eV.", "The joined cell has next to no gap in r²SCAN, so the offsets depend on how the states there are filled.", "The comparison with measurements had no search of the whole zone, and took every spin–orbit shift from r²SCAN, so it doesn't test how the edges of InSb are found here."], "why_null": "Values of bare_ionisation_energy_eV and bare_electron_affinity_eV that aren't known to be sound are left out."}, "run_times": ["structure search with the learned potential PET-MAD and D3 (195 atoms): 384 s on 16 vCPUs (Intel Xeon).", "r²SCAN+rVV10 potentials and edges of a bulk crystal in our DFT code, 2 runs (2 to 3 atoms): 5 to 7 s each on 16 vCPUs (AMD EPYC, Intel Xeon).", "HSE06 band edges of a bulk crystal in our DFT code, 2 runs (2 to 3 atoms): 6 to 8 s each on 16 vCPUs (AMD EPYC, Intel Xeon).", "r²SCAN+rVV10 relaxation of a slab in our DFT code, 6 runs (48 to 195 atoms): 30 to 1,697 s each on 16 vCPUs (AMD EPYC, Intel Xeon).", "r²SCAN+rVV10 single point of a slab in our DFT code, 2 runs (195 atoms): 593 to 620 s each on 60 vCPUs (Intel Xeon).", "r²SCAN+rVV10 single point of a slab in our DFT code, 3 runs (48 to 147 atoms): 47 to 313 s each on 16 vCPUs (AMD EPYC).", "HSE06 band edges of HfO₂, at listed points and over the zone, in our DFT code (3 atoms): 7 s on 16 vCPUs (Intel Xeon).", "HSE06 band edges of InSb, at listed points and over the zone, in our DFT code (2 atoms): 8 s on 16 vCPUs (AMD EPYC).", "HSE06 band edges of InSb over the zone, without and with spin–orbit coupling, each started from r²SCAN, in our DFT code (2 atoms): 74 s on 16 vCPUs (Intel Xeon)."]}